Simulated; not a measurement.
{"film": "amorphous InGaZnO₄ (cooled at 270 K/ps)", "defect": "an oxygen vacancy", "series": "Oxygen vacancies in amorphous InGaZnO₄ (cooled at 270 K/ps), from site to site", "method": "Plane-wave PAW DFT in our DFT code, at the one k-point (¼, ¼, ¼) and at the film's own fixed lattice. r²SCAN found the structures, with the middle of a smooth cutoff at 330 eV in the searches and then at 540 eV. HSE06, DD-PBE0 and HISS are single points at those structures, at 510 eV. DD-PBE0 has 1/ε∞ = 0.279 of exact exchange, by the film's calculated ε∞, and HISS is a double range-separated hybrid. An even number of electrons was relaxed without spin, and then tested for a lower magnetic state in r²SCAN, but in the hybrids only at saddles with a narrow gap. \"HSE06, relaxed\" is no single point, but has each structure converged again in HSE06. At each charge DFT relaxed starting structures about the site, and for a full shell that stayed there a learned potential proposed more. The lowest form at the site was taken, which needn't be the lowest in the cell. Where hops were searched, it then settled, step by step, into any lower minimum that it reaches with its electrons kept, either over less than 0.2 eV or, if that minimum is no hop away, by a way no higher than its lowest hop. Values are for the settled form unless they say otherwise. A vacancy lies at that O site of the perfect film which is left over when all O are matched to those by the least movement, so it can move while trapped electrons stay on some of the same metals. An ionised one often settles at another site, and its main level then includes that move. Annealing, which wasn't done, would let an ionised one find lower sites and the glass close up further about it, and so raise its levels. A hop moves an O or H by over 1.5 Å to another site, or changes what an H is bonded to. It keeps any trapped electrons at every minimum and saddle on its way, and in r²SCAN has a barrier back of at least 0.15 eV. Its barrier is r²SCAN's highest saddle over the start, with no zero-point energy or correction for images. Where it has several, those within 0.1 eV of that one were tested too, and some lower ones, as where its prefactor is large. Its rate adds the waiting time over any of them that lengthens the wait by a quarter or more in some method. An untested one may still be the slowest. A rate is along that one way, and counts no time in any minimum but the start. A hop's end may fall further. A single hop may be undone, so these aren't the activation energies of diffusion. Climbing-image nudged elastic bands (NEBs) ran towards the likeliest neighbouring minima. A saddle was sought at each hump, and any that converged was relaxed down both sides, until saddles, or NEBs with no hump, joined the two ends, or a few rounds had run. The lowest hops found are given, with each sort of end in turn. Rates are from harmonic transition-state theory with quantum modes and no thermal expansion, times Skodje and Truhlar's tunnelling factor for a parabolic barrier. A prefactor is one saddle's rate divided by exp(−barrier/kT), so it includes the zero-point energy, which the barrier leaves out. Every method's rate has r²SCAN's prefactor, in which any other mode within 15 cm⁻¹ of zero counts as 15. The modes are the whole cell's, at the lower cutoff. Structures and charges are r²SCAN's. In, Ga and Zn count as bonded to O within 2.65, 2.35 and 2.5 Å, and to H within 2.45, 2.2 and 2.25. A bond to O is broken or made if it passes that by 0.15 Å on both sides. Coordinates are in Å from the O, the vacant site, the H or the middle of two H.", "film's_making": "The film is modelled by 8 cubic, periodic and stoichiometric cells of 168 atoms, with no surface and no hydrogen of their own. A learned potential cooled each from a melt, at 270 K/ps from 1,900 to 700 K, at no pressure. r²SCAN relaxed the cells to zero pressure, though a cube keeps a shear stress of about 1 GPa, and aged them: it put a vacancy (neutral, and +2) or a proton at each O, or a hydride beside each metal atom, relaxed, undid that and relaxed again, and kept any form that was over 0.04 eV lower with no O–O or metal–metal bond. A wider search can still find lower ones. A sputtered or ALD film isn't made so, and its structure may differ.", "known_errors": "At 34 sites r²SCAN's search was repeated with twice the effort and another seed. Of their 50 lowest barriers, 37 stayed within 0.05 eV. The rest moved by a median of 24%, and three several-fold, mostly as the defect began in another form. At the full cutoff and with opposite finite differences, 12 hops' r²SCAN prefactors moved by 0.08 of a decade (root mean square; 20%), but the harmonic approximation itself wasn't tested. Converged again in cells eight times as large, in r²SCAN at the lower cutoff, 61 barriers moved by 0.10 eV (root mean square; 12% of their mean), and most where the defect rearranges the film widely. Nine more had saddles whose filled level lay over r²SCAN's conduction edge or within 0.3 eV of it, and at least four of those ionised. Even with their electrons kept at the defect, the nine fell by 25% on average (17% in HSE06 at those structures), and two by over 75%. At the same structures, 31 r²SCAN barriers differed in VASP by 0.05 eV (root mean square; 6%). Against the RPA at the same structures, 36 barriers of defects with H were on average 12% lower in r²SCAN, and 7 to 8% in HSE06 and DD-PBE0, while HISS's scattered by 12%. For 24 of bare vacancies, the root mean square difference was 5% in HSE06 and DD-PBE0, 10% in r²SCAN and 14% in HISS. ", "lab_check": "We found no measured barrier or rate that is known to be this defect's, so these values are unchecked. Models of films' anneals and transistors' drift that were built on like calculations have missed their tests against measurements.", "cell": {"atoms": "In24 Ga24 Zn24 O96", "side_Å": 12.96, "film's_density_g/cm³": 5.75}, "site": "cell 8, site 156 (InGaZn2), an O that was chosen at random, apart from its cell's others, but its defect then led to a lower form of the cell, in which it needn't be a typical one", "charges": [{"charge": "+2", "start": {"vacant_O_site_in_the_perfect_film": {"its_metals_(and_how_many_O_each_has)": "Zn at 2.01 Å (4 O), Ga at 2.04 Å (5 O), Zn at 2.14 Å (4 O), In at 2.18 Å (6 O)", "Bader_charge_e": -1.31, "electron's_potential_energy_over_the_mean_at_O_eV": 0.33}}, "search": "11 relaxations at neighbouring places, 17 NEBs and 15 saddles", "hops": [{"hop": "the vacancy moves", "saddles_on_the_way": 3, "at_the_highest": "a rearrangement on the way", "film's_change": {"furthest_move": "O by 2.33 Å", "move_over_0.5_Å": "8 O, 2 Zn and 1 In", "bonds_broken": "3 In–O, 1 Ga–O and 4 Zn–O", "bonds_made": "3 In–O and 3 Zn–O"}, "saddle": {"its_unstable_mode_moves_most": "Zn", "moving_O's_metals": "Zn at 1.93 Å (4 O), In at 2.03 Å (6 O)", "atoms_within_3.5_Å_of_the_moving_O_xyz": "O 0.00 0.00 0.00; Zn -1.70 0.63 -0.67; In 1.62 -0.33 -1.17; Zn -1.78 -0.94 1.78; Zn 0.76 0.59 2.52; O -2.22 0.94 1.29; O -2.20 -2.09 0.32; O 0.54 -1.98 -2.39; O 1.48 2.26 -1.67; O 2.45 -0.02 2.12; O 2.50 -2.07 -0.34; In -1.15 -2.82 -1.30; Ga -1.29 2.47 1.82; O -1.59 2.08 -2.08; O -0.46 -0.86 3.25", "imaginary_wavenumber_cm⁻¹": 74}, "end": {"metals_about_the_emptied_site": "In3"}, "end_over_the_start_eV": {"r²SCAN": 0.08, "HSE06": 0.11, "DD-PBE0": 0.09, "HISS": -0.01, "HSE06, relaxed": 0.1}, "barrier_eV": {"r²SCAN": 0.47, "HSE06": 0.54, "DD-PBE0": 0.54, "HISS": 0.49, "HSE06, relaxed": 0.53}, "barrier's_range_across_methods": {"eV": 0.07, "percent_of_their_mean": 14}, "zero-point_change_eV": 0.0, "other_saddles_that_slow_it": [{"over_r²SCAN's_highest_eV": {"r²SCAN": -0.01, "HSE06": -0.03, "DD-PBE0": -0.04, "HISS": -0.09}, "imaginary_wavenumber_cm⁻¹": 59, "zero-point_change_eV": 0.02, "prefactor_THz": {"100 °C": 2.0, "250 °C": 2.3, "400 °C": 2.5}}], "rates": {"100 °C": {"prefactor_THz": 3.1, "log10_of_the_rate_per_second": {"r²SCAN": 5.9, "HSE06": 5.0, "DD-PBE0": 5.0, "HISS": 5.9, "HSE06, relaxed": 5.1}, "range_in_decades": 0.8}, "250 °C": {"prefactor_THz": 3.4, "log10_of_the_rate_per_second": {"r²SCAN": 7.7, "HSE06": 7.1, "DD-PBE0": 7.1, "HISS": 7.7, "HSE06, relaxed": 7.2}, "range_in_decades": 0.6}, "400 °C": {"prefactor_THz": 3.6, "log10_of_the_rate_per_second": {"r²SCAN": 8.7, "HSE06": 8.3, "DD-PBE0": 8.3, "HISS": 8.8, "HSE06, relaxed": 8.3}, "range_in_decades": 0.5}}, "notes": ["Its rates count the other saddle given too, while the barrier and the prefactor beside them are those of r²SCAN's highest alone. A height over it is from single points at both saddles, as the search left them, with spin tested only at a narrow gap. Relaxed HSE06 takes HSE06's."]}, {"hop": "the vacancy moves", "saddles_on_the_way": 2, "film's_change": {"furthest_move": "O by 1.68 Å", "move_over_0.5_Å": "6 O and 2 In", "bonds_broken": "4 In–O and 3 Zn–O", "bonds_made": "6 In–O"}, "saddle": {"its_unstable_mode_moves_most": "O", "moving_O's_metals": "Ga at 1.78 Å (4 O), In at 2.06 Å (6 O)", "atoms_within_3.5_Å_of_the_moving_O_xyz": "O 0.00 0.00 0.00; Ga 0.80 0.18 1.58; In -0.12 1.58 -1.31; O -0.51 -0.67 -2.33; In -2.37 -0.78 -1.18; In 1.53 -1.36 -1.88; O 0.13 -1.00 2.77; O 1.61 2.52 -0.33; O 2.64 0.14 1.48; O -2.13 1.43 -1.67; O 0.65 1.89 2.38; O -2.13 -2.58 -0.17; O 3.16 0.13 -1.48", "imaginary_wavenumber_cm⁻¹": 122}, "end": {"metals_about_the_emptied_site": "In2Ga"}, "end_over_the_start_eV": {"r²SCAN": 0.25, "HSE06": 0.32, "DD-PBE0": 0.33, "HISS": 0.28, "HSE06, relaxed": 0.32}, "barrier_eV": {"r²SCAN": 0.65, "HSE06": 0.7, "DD-PBE0": 0.7, "HISS": 0.64, "HSE06, relaxed": 0.69}, "barrier's_range_across_methods": {"eV": 0.06, "percent_of_their_mean": 9}, "zero-point_change_eV": 0.03, "rates": {"100 °C": {"prefactor_THz": 0.81, "log10_of_the_rate_per_second": {"r²SCAN": 3.1, "HSE06": 2.5, "DD-PBE0": 2.5, "HISS": 3.3, "HSE06, relaxed": 2.5}, "range_in_decades": 0.8}, "250 °C": {"prefactor_THz": 0.94, "log10_of_the_rate_per_second": {"r²SCAN": 5.7, "HSE06": 5.2, "DD-PBE0": 5.2, "HISS": 5.8, "HSE06, relaxed": 5.3}, "range_in_decades": 0.6}, "400 °C": {"prefactor_THz": 1.0, "log10_of_the_rate_per_second": {"r²SCAN": 7.1, "HSE06": 6.8, "DD-PBE0": 6.8, "HISS": 7.2, "HSE06, relaxed": 6.8}, "range_in_decades": 0.5}}}, {"hop": "the vacancy moves", "saddles_on_the_way": 3, "at_the_highest": "a rearrangement on the way", "film's_change": {"furthest_move": "O by 2.49 Å", "move_over_0.5_Å": "18 O, 3 Ga, 5 Zn and 1 In", "bonds_broken": "3 In–O, 4 Ga–O and 6 Zn–O", "bonds_made": "3 In–O, 6 Ga–O and 3 Zn–O"}, "saddle": {"its_unstable_mode_moves_most": "Ga", "moving_O's_metals": "Ga at 1.88 Å (4 O), Zn at 2.06 Å (4 O), In at 2.14 Å (5 O)", "atoms_within_3.5_Å_of_the_moving_O_xyz": "O 0.00 0.00 0.00; Ga 0.78 -1.69 0.24; Zn -0.78 0.28 1.88; In -0.04 -0.20 -2.13; Ga 1.68 1.40 1.31; O 1.01 -1.92 -1.58; O 1.08 0.19 2.48; O 1.17 2.81 0.36; O 2.51 -1.61 0.74; O -0.08 -2.74 1.46; O -0.20 1.90 -2.72; O -1.99 1.76 2.07; O -2.32 -1.06 2.23; O -1.96 -0.17 -2.88", "imaginary_wavenumber_cm⁻¹": 116}, "end": {"metals_about_the_emptied_site": "InGa2"}, "end_over_the_start_eV": {"r²SCAN": 0.63, "HSE06": 0.74, "DD-PBE0": 0.77, "HISS": 0.83, "HSE06, relaxed": 0.73}, "barrier_eV": {"r²SCAN": 1.55, "HSE06": 1.64, "DD-PBE0": 1.67, "HISS": 1.79, "HSE06, relaxed": 1.64}, "barrier's_range_across_methods": {"eV": 0.24, "percent_of_their_mean": 15}, "zero-point_change_eV": -0.02, "other_saddles_that_slow_it": [{"over_r²SCAN's_highest_eV": {"r²SCAN": -0.05, "HSE06": -0.1, "DD-PBE0": -0.09, "HISS": -0.07}, "imaginary_wavenumber_cm⁻¹": 64, "zero-point_change_eV": -0.04, "prefactor_THz": {"100 °C": 91.0, "250 °C": 78.0, "400 °C": 73.0}}], "rates": {"100 °C": {"prefactor_THz": 46.0, "log10_of_the_rate_per_second": {"r²SCAN": -7.4, "HSE06": -8.5, "DD-PBE0": -8.9, "HISS": -10.6, "HSE06, relaxed": -8.4}, "range_in_decades": 3.2}, "250 °C": {"prefactor_THz": 45.0, "log10_of_the_rate_per_second": {"r²SCAN": -1.4, "HSE06": -2.2, "DD-PBE0": -2.5, "HISS": -3.7, "HSE06, relaxed": -2.1}, "range_in_decades": 2.3}, "400 °C": {"prefactor_THz": 45.0, "log10_of_the_rate_per_second": {"r²SCAN": 1.9, "HSE06": 1.3, "DD-PBE0": 1.1, "HISS": 0.1, "HSE06, relaxed": 1.4}, "range_in_decades": 1.8}}, "notes": ["Its rates count the other saddle given too, while the barrier and the prefactor beside them are those of r²SCAN's highest alone. A height over it is from single points at both saddles, as the search left them, with spin tested only at a narrow gap. Relaxed HSE06 takes HSE06's."]}]}, {"charge": "0", "start": {"vacant_O_site_in_the_perfect_film": {"its_metals_(and_how_many_O_each_has)": "Zn at 2.01 Å (4 O), Ga at 2.04 Å (5 O), Zn at 2.14 Å (4 O), In at 2.18 Å (6 O)", "Bader_charge_e": -1.31, "electron's_potential_energy_over_the_mean_at_O_eV": 0.33}, "trapped_electrons": {"of_the_highest_filled_level": "In with 4 O has 24% (and gains 0.72 e), Zn with 3 O has 18% (and gains 0.37 e)", "closest_of_those_metals": "In–Zn at 2.77 Å, against 4.11 in the perfect film"}}, "search": "12 relaxations at neighbouring places, 13 NEBs and 17 saddles", "ionising": "It can give electrons to the conduction band. In r²SCAN the lowest such way found has its top 0.08 eV over the start. That is only an upper bound, and has no rate, since the band lies well over its true edge at this k-point.", "hops": "None with a converged saddle and its electrons trapped all the way was found within about 3.5 eV, which doesn't show that there is none."}], "note_on_the_runs": "A run of rough relaxations has up to four, with the time of all and the steps of the longest.", "run_times": ["rough r²SCAN relaxations of a search, in our DFT code, 9 runs (167 atoms): 234 to 592 s each on 8 vCPUs (AMD EPYC).", "rough r²SCAN bands, with their saddles and descents, in our DFT code, 62 runs (167 atoms): 129 to 1,689 s each on 8 vCPUs (AMD EPYC).", "r²SCAN saddle search and single point, in our DFT code, 4 runs (167 atoms): 275 to 316 s each on 8 vCPUs (AMD EPYC).", "single points in HSE06, DD-PBE0, HISS, with the search for lower states, in our DFT code (167 atoms): 54 s on one H100.", "HSE06 saddle search and single point, in our DFT code, 3 runs (167 atoms): 28 to 32 s each on one H200.", "r²SCAN relaxation and single point, in our DFT code, 3 runs (167 atoms): 196 to 252 s each on 8 vCPUs (AMD EPYC).", "single points in HSE06, DD-PBE0, HISS, with the search for lower states, in our DFT code, 5 runs (167 atoms): 41 to 53 s each on one H200.", "HSE06 relaxation and single point, in our DFT code, 3 runs (167 atoms): 25 to 37 s each on one H200.", "the whole cell's rough r²SCAN force constants, by finite differences, in our DFT code, 4 runs (167 atoms): 162 to 178 s each on one H200.", "the whole cell's rough r²SCAN force constants, by finite differences, in our DFT code, 2 runs (167 atoms): 181 to 196 s each on one H100.", "single points in r²SCAN, HSE06, DD-PBE0, HISS, with the search for lower states, in our DFT code, 4 runs (167 atoms): 42 to 62 s each on one H100."]}